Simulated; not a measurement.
{"series": "Ordered monolayers: R–SH → RS* + H*; bare rutile SnO₂(110); 2.33 molecules per nm²", "what_changes": "the tail", "about": "These values are gathered from the members' own records, and the series may have further members that aren't given here. A pair of members is compared in the methods that have both. The methods disagree on it if two put it in opposite orders, each by more than any stated margin, and it's otherwise too close to tell if one is within that margin. Signs are counted likewise. A percentage is null where the mean size is within the margin. Agreement between methods doesn't show that they're right.", "quantities": [{"quantity": "the energy of the equation, per molecule, in eV", "methods_and_checks": ["Plane-wave PAW DFT in VASP 6.6.1, at 0 K with no vibrations. rev-vdW-DF2 relaxed the structures, and r²SCAN+rVV10, optB88-vdW and BEEF-vdW are single points on those. These calculations missed our marks against measured monolayers, as their changes of work function are off by 69 to 87%, mostly too negative, and their energies are unchecked. A second, harder search of 55 random layers found a packing over 0.1 eV lower for 3 of them, by up to 0.3 eV (16%). It moved their changes of work function, which depend strongly on the packing, by about 0.14 eV (12%) on average, and by up to 1.6 eV."], "members": [{"member": "R = butyl", "rev-vdW-DF2": -2.26, "r²SCAN+rVV10": -2.54, "optB88-vdW": -2.44, "BEEF-vdW": -1.8}, {"member": "R = 1H,1H,2H,2H-perfluorohexyl", "rev-vdW-DF2": -2.33, "r²SCAN+rVV10": -2.65, "optB88-vdW": -2.62, "BEEF-vdW": -2.04}, {"member": "R = pentafluorophenyl", "rev-vdW-DF2": -2.19, "r²SCAN+rVV10": -2.56, "optB88-vdW": -2.42, "BEEF-vdW": -1.9}, {"member": "R = phenyl", "rev-vdW-DF2": -2.28, "r²SCAN+rVV10": -2.55, "optB88-vdW": -2.47, "BEEF-vdW": -1.88}, {"member": "R = benzyl", "rev-vdW-DF2": -2.23, "r²SCAN+rVV10": -2.52, "optB88-vdW": -2.44, "BEEF-vdW": -1.78}, {"member": "R = octyl", "rev-vdW-DF2": -2.54, "r²SCAN+rVV10": -2.81, "optB88-vdW": -2.84, "BEEF-vdW": -2.06}, {"member": "R = 1H,1H,2H,2H-perfluorodecyl", "rev-vdW-DF2": -2.56, "r²SCAN+rVV10": -2.9, "optB88-vdW": -3.05, "BEEF-vdW": -2.43}, {"member": "R = 11-aminoundecyl", "rev-vdW-DF2": -2.89, "r²SCAN+rVV10": -3.14, "optB88-vdW": -3.32, "BEEF-vdW": -2.34}, {"member": "R = 11-hydroxyundecyl", "rev-vdW-DF2": -2.83, "r²SCAN+rVV10": -3.12, "optB88-vdW": -3.26, "BEEF-vdW": -2.26}, {"member": "R = undec-10-enyl", "rev-vdW-DF2": -2.73, "r²SCAN+rVV10": -3.0, "optB88-vdW": -3.13, "BEEF-vdW": -2.18}, {"member": "R = undecyl", "rev-vdW-DF2": -2.78, "r²SCAN+rVV10": -3.04, "optB88-vdW": -3.19, "BEEF-vdW": -2.25}, {"member": "R = 12,12,12-trifluorododecyl", "rev-vdW-DF2": -2.91, "r²SCAN+rVV10": -3.19, "optB88-vdW": -3.37, "BEEF-vdW": -2.41}, {"member": "R = biphenyl-4-yl", "rev-vdW-DF2": -2.62, "r²SCAN+rVV10": -2.87, "optB88-vdW": -2.92, "BEEF-vdW": -2.14}, {"member": "R = dodecyl", "rev-vdW-DF2": -2.87, "r²SCAN+rVV10": -3.12, "optB88-vdW": -3.31, "BEEF-vdW": -2.32}, {"member": "R = octadecyl", "rev-vdW-DF2": -3.39, "r²SCAN+rVV10": -3.67, "optB88-vdW": -4.05, "BEEF-vdW": -2.65}], "agreement": {"margin": 0.1, "all methods": {"on_each_member's_sign": {"agree": 15, "disagree": 0}, "on_each_pair's_order": {"agree": 72, "disagree": 4, "too_close_to_tell": 29}}, "r²SCAN+rVV10 against rev-vdW-DF2": {"on_each_member's_sign": {"agree": 15, "disagree": 0}, "on_each_pair's_order": {"agree": 80, "disagree": 0, "too_close_to_tell": 25}, "mean_difference": -0.285, "mean_absolute_difference_as_percent_of_the_mean_size": 10.8, "mean_absolute_difference_in_changes_between_members_as_percent_of_their_mean_size": 9.6}, "optB88-vdW against rev-vdW-DF2": {"on_each_member's_sign": {"agree": 15, "disagree": 0}, "on_each_pair's_order": {"agree": 82, "disagree": 0, "too_close_to_tell": 23}, "mean_difference": -0.361, "mean_absolute_difference_as_percent_of_the_mean_size": 13.8, "mean_absolute_difference_in_changes_between_members_as_percent_of_their_mean_size": 39.9}, "BEEF-vdW against rev-vdW-DF2": {"on_each_member's_sign": {"agree": 15, "disagree": 0}, "on_each_pair's_order": {"agree": 73, "disagree": 4, "too_close_to_tell": 28}, "mean_difference": 0.465, "mean_absolute_difference_as_percent_of_the_mean_size": 17.7, "mean_absolute_difference_in_changes_between_members_as_percent_of_their_mean_size": 41.3}}}, {"quantity": "the change of work function, in eV"}]}